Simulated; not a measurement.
{"formula": "ScHfNi2Sb2", "space_group": "I-42d", "property": "plasma frequency and Fermi velocity", "method": {"name": "r²SCAN", "program": "The DFT code and BoltzTraP2 26.3.1", "known_error": "In our tests on 28 metals, its plasma frequencies missed the measured ones by 13% in the median and were mostly too high, most of all in the magnets Fe and FeSn, at 1.7 and 2.6 times the measured."}, "notes": ["BoltzTraP2 interpolated the bands from 288 irreducible k-points. The sums over the Fermi surface are at 300 K, without spin–orbit coupling. The plasma frequency is Drude's, unscreened. All electrons are taken to have one mean free path λ, which isn't calculated. Correlations that make electrons heavier are left out."], "values": {"plasma_frequency_eV": 3.61, "rms_fermi_velocity_1e5_m_per_s": 5.01, "resistivity_times_mean_free_path_1e-16_ohm_m2": 19.1, "lowest_plasma_frequency_eV": 3.47, "highest_plasma_frequency_eV": 3.69, "resistivity_times_mean_free_path_along_best_axis_1e-16_ohm_m2": 18.7, "resistivity_times_mean_free_path_along_worst_axis_1e-16_ohm_m2": 20.0}, "structure": {"cell": {"a": 6.073, "c": 12.15}, "sites": [["Sc", "4a", 0, 0, 0], ["Hf", "4b", 0, 0, 0.5], ["Ni", "8d", 0.2581, 0.25, 0.125], ["Sb", "8c", 0, 0, 0.2479]], "relaxed_in": "r²SCAN", "starting_structure": "a guess, made by putting other elements into another crystal's structure, and relaxing or resizing it with learned potentials"}, "ground_state": {"method": "r²SCAN", "program": "dft", "energy_above_hull_meV_per_atom": 14, "magnetic_order": "none"}, "notes_on_the_results": {"notes": ["The plasma frequency is 3.69 eV in the ab plane and 3.47 along c, with a root mean square of 3.61. On their own k-mesh, these sums have 0.37 states per eV and atom at the Fermi level.", "The resistivity times λ is 18.7 × 10⁻¹⁶ Ω m² in the ab plane and 20.0 along c, with a harmonic mean of 19.1."]}, "run_times": {"this_property": ["r²SCAN single point with band energies (12 atoms, 200 k-points, bands at 46 k-points): 37 s on 4 vCPUs (AMD EPYC).", "r²SCAN single point with band energies, 4 runs (12 atoms, 200 k-points): from 17 s (bands at 100 k-points) to 50 s (bands at 320 k-points) on 16 vCPUs (AMD EPYC), summing to 2.6 min.", "BoltzTraP2, band interpolation and Boltzmann transport, 3 runs (12 atoms, 4 bands): from 4 s (46 irreducible k-points) to 4 s (288 irreducible k-points) on 4 vCPUs (AMD EPYC), summing to 12 s.", "Together these used 44 vCPU-minutes."]}}